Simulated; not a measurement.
{"series": "Wet etching of Si(OH)₂–CH₂ in the ring Si(OH)₂CH₂(SiH₂CH₂)₂, with 3 further water molecules", "what_changes": "the etchant", "about": "These values are gathered from the members' own records, and the series may have further members that aren't given here. A pair of members is compared in the methods that have both. The methods disagree on it if two put it in opposite orders, each by more than any stated margin, and it's otherwise too close to tell if one is within that margin. Signs are counted likewise. A percentage is null where the mean size is within the margin. Agreement between methods doesn't show that they're right.", "quantities": [{"quantity": "the free-energy barrier at 25 °C, in kJ/mol, as the largest rise from the separate reactants, their complex or an intermediate", "methods_and_checks": ["Each cluster is a free molecule, whose name gives the bond that breaks after a dash, or as atoms 1 and 2 of its SMILES, and one step's rate isn't a film's etch rate. The functionals' values are def2-TZVPD single points by PySCF 2.15.1, in SMD water unless another continuum is named, on B3LYP-D4's structures, which a learned potential proposed, and with B3LYP-D4's vibrations. Any CCSD(T) is Psi4 1.11's DLPNO, with MP2's correction to the basis limit and ωB97M-V's solvation. The separate reactants are the cluster alone, and the etchant with its waters, each at 1 mol/L but for water, which is pure. Every method's barrier is along the path whose top is the lowest found by ωB97M-V, though it may start from a minimum beside that path, and every method's highest free energy is on that same path, which needn't be the lowest by the other methods. These calculations missed their check against measurements. ωB97M-V's barriers are 13 kJ/mol (17%) off on average for molecules in water, and order 49 of 53 clearly different pairs rightly, but its differences are about as far off as the measured ones are large. Against films' etch rates it's 27 kJ/mol (30%) off for Si, Ge and their compounds, and 44 (54%) too low for metals' oxides. It orders only 24 of 35 clear pairs of films rightly, and wrongly makes nitride faster than silica in dilute HF, and Ge slower than Si in H₂O₂."], "members": [{"member": "HF", "note": "Associative. Its record lists a doubt.", "ωB97M-V": 169.9, "PBE0-D3(BJ)": 166.4, "r²SCAN-D4": 156.9, "LC-ωPBE-D3(BJ)": 183.1, "ωB97M-V in C-PCM": 174.5}, {"member": "F⁻", "note": "Associative.", "ωB97M-V": 145.1, "PBE0-D3(BJ)": 147.4, "r²SCAN-D4": 136.9, "LC-ωPBE-D3(BJ)": 166.9, "ωB97M-V in C-PCM": 136.4}, {"member": "HF₂⁻", "note": "Associative.", "ωB97M-V": 162.8, "PBE0-D3(BJ)": 160.3, "r²SCAN-D4": 146.9, "LC-ωPBE-D3(BJ)": 183.6, "ωB97M-V in C-PCM": 154.6}], "agreement": {"margin": 4.0, "all methods": {"on_each_member's_sign": {"agree": 3, "disagree": 0}, "on_each_pair's_order": {"agree": 2, "disagree": 0, "too_close_to_tell": 1}}, "PBE0-D3(BJ) against ωB97M-V": {"on_each_member's_sign": {"agree": 3, "disagree": 0}, "on_each_pair's_order": {"agree": 3, "disagree": 0}, "mean_difference": -1.23, "mean_absolute_difference_as_percent_of_the_mean_size": 1.7, "mean_absolute_difference_in_changes_between_members_as_percent_of_their_mean_size": 23.4}, "r²SCAN-D4 against ωB97M-V": {"on_each_member's_sign": {"agree": 3, "disagree": 0}, "on_each_pair's_order": {"agree": 3, "disagree": 0}, "mean_difference": -12.4, "mean_absolute_difference_as_percent_of_the_mean_size": 7.8, "mean_absolute_difference_in_changes_between_members_as_percent_of_their_mean_size": 31.0}, "LC-ωPBE-D3(BJ) against ωB97M-V": {"on_each_member's_sign": {"agree": 3, "disagree": 0}, "on_each_pair's_order": {"agree": 2, "disagree": 0, "too_close_to_tell": 1}, "mean_difference": 18.6, "mean_absolute_difference_as_percent_of_the_mean_size": 11.7, "mean_absolute_difference_in_changes_between_members_as_percent_of_their_mean_size": 34.7}, "ωB97M-V in C-PCM against ωB97M-V": {"on_each_member's_sign": {"agree": 3, "disagree": 0}, "on_each_pair's_order": {"agree": 3, "disagree": 0}, "mean_difference": -4.1, "mean_absolute_difference_as_percent_of_the_mean_size": 4.5, "mean_absolute_difference_in_changes_between_members_as_percent_of_their_mean_size": 53.6}}}, {"quantity": "the path's highest free energy above the separate reactants at 25 °C, in kJ/mol", "methods_and_checks": ["Each cluster is a free molecule, whose name gives the bond that breaks after a dash, or as atoms 1 and 2 of its SMILES, and one step's rate isn't a film's etch rate. The functionals' values are def2-TZVPD single points by PySCF 2.15.1, in SMD water unless another continuum is named, on B3LYP-D4's structures, which a learned potential proposed, and with B3LYP-D4's vibrations. Any CCSD(T) is Psi4 1.11's DLPNO, with MP2's correction to the basis limit and ωB97M-V's solvation. The separate reactants are the cluster alone, and the etchant with its waters, each at 1 mol/L but for water, which is pure. Every method's barrier is along the path whose top is the lowest found by ωB97M-V, though it may start from a minimum beside that path, and every method's highest free energy is on that same path, which needn't be the lowest by the other methods. These calculations missed their check against measurements. ωB97M-V's barriers are 13 kJ/mol (17%) off on average for molecules in water, and order 49 of 53 clearly different pairs rightly, but its differences are about as far off as the measured ones are large. Against films' etch rates it's 27 kJ/mol (30%) off for Si, Ge and their compounds, and 44 (54%) too low for metals' oxides. It orders only 24 of 35 clear pairs of films rightly, and wrongly makes nitride faster than silica in dilute HF, and Ge slower than Si in H₂O₂."], "members": [{"member": "HF", "ωB97M-V": 169.9, "PBE0-D3(BJ)": 166.4, "r²SCAN-D4": 156.9, "LC-ωPBE-D3(BJ)": 183.1, "ωB97M-V in C-PCM": 174.5}, {"member": "F⁻", "ωB97M-V": 145.1, "PBE0-D3(BJ)": 147.4, "r²SCAN-D4": 136.9, "LC-ωPBE-D3(BJ)": 166.9, "ωB97M-V in C-PCM": 136.4}, {"member": "HF₂⁻", "ωB97M-V": 162.8, "PBE0-D3(BJ)": 160.3, "r²SCAN-D4": 146.9, "LC-ωPBE-D3(BJ)": 183.6, "ωB97M-V in C-PCM": 154.6}], "agreement": {"margin": 4.0, "all methods": {"on_each_member's_sign": {"agree": 3, "disagree": 0}, "on_each_pair's_order": {"agree": 2, "disagree": 0, "too_close_to_tell": 1}}, "PBE0-D3(BJ) against ωB97M-V": {"on_each_member's_sign": {"agree": 3, "disagree": 0}, "on_each_pair's_order": {"agree": 3, "disagree": 0}, "mean_difference": -1.23, "mean_absolute_difference_as_percent_of_the_mean_size": 1.7, "mean_absolute_difference_in_changes_between_members_as_percent_of_their_mean_size": 23.4}, "r²SCAN-D4 against ωB97M-V": {"on_each_member's_sign": {"agree": 3, "disagree": 0}, "on_each_pair's_order": {"agree": 3, "disagree": 0}, "mean_difference": -12.4, "mean_absolute_difference_as_percent_of_the_mean_size": 7.8, "mean_absolute_difference_in_changes_between_members_as_percent_of_their_mean_size": 31.0}, "LC-ωPBE-D3(BJ) against ωB97M-V": {"on_each_member's_sign": {"agree": 3, "disagree": 0}, "on_each_pair's_order": {"agree": 2, "disagree": 0, "too_close_to_tell": 1}, "mean_difference": 18.6, "mean_absolute_difference_as_percent_of_the_mean_size": 11.7, "mean_absolute_difference_in_changes_between_members_as_percent_of_their_mean_size": 34.7}, "ωB97M-V in C-PCM against ωB97M-V": {"on_each_member's_sign": {"agree": 3, "disagree": 0}, "on_each_pair's_order": {"agree": 3, "disagree": 0}, "mean_difference": -4.1, "mean_absolute_difference_as_percent_of_the_mean_size": 4.5, "mean_absolute_difference_in_changes_between_members_as_percent_of_their_mean_size": 53.6}}}]}